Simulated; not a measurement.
{"formula": "La3CuAl3Sn2", "space_group": "P-62m", "property": "Bader charges", "method": {"name": "r²SCAN, with Bader's analysis of the density", "program": "our DFT code", "known_error": "In our tests on over 100 crystals, our DFT code's and VASP's mean charges of an element differed by 0.01 e in the median, and by about 0.3 e at most, in perchlorates, where our DFT code's match a calculation with all the electrons."}, "notes": ["A Bader charge is not an oxidation state: in a salt it's usually smaller, and in an alloy it also counts how the atoms share the space.", "Our own script averages the atoms' charges, and gives any maximum of the density on a bond between two like atoms of a non-metal or metalloid to those atoms.", "Electrons between the atoms, as in an electride, count as an atom's unless the density has a maximum there.", "The values leave out spin–orbit coupling."], "structure": {"cell": {"a": 7.591, "c": 4.5}, "sites": [["La", "3f", 0.3873, 0, 0], ["Cu", "1a", 0, 0, 0], ["Al", "3g", 0.7858, 0, 0.5], ["Sn", "2d", "1/3", "2/3", 0.5]], "relaxed_in": "r²SCAN", "starting_structure": "a guess, made by putting other elements into a known structure and scaling its cell"}, "values": {"mean_charges_e": {"La": 1.33, "Cu": -1.14, "Al": 0.03, "Sn": -1.47}, "mean_basin_volumes_Å3": {"La": 23.9, "Cu": 21.3, "Al": 20.8, "Sn": 34.5}}, "ground_state": {"method": "r²SCAN", "program": "our DFT code", "energy_above_hull_meV_per_atom": 93, "magnetic_order": "none"}, "run_times": {"this_property": ["Our DFT code, r²SCAN single point with Bader charges (9 atoms, 539 k-points): 34 s on 4 vCPUs (AMD EPYC)."]}}